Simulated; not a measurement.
{"formula": "Sr3Si4P6", "space_group": "P2_1/m", "property": "phonon spectrum", "method": {"name": "harmonic phonons by finite displacements in r²SCAN", "program": "Our DFT code for the forces and phonopy 4.13 for the interpolation, with our own scripts for the force constants and sums", "known_error": "In our tests of r²SCAN, 11 of 136 crystals with a measured structure had an imaginary mode, and in 7 crystals whose lowest mode was at 20i to 73i cm⁻¹, VASP's lay within 9 cm⁻¹ of it."}, "notes": ["The force constants are from frozen waves at 8 distinct wavevectors, on a superlattice that is at least 14 Å across.", "The LO–TO splitting is from Born charges and ε∞ found by perturbation theory in our DFT code with r²SCAN.", "The optical frequencies at Γ are without the shift of the longitudinal modes.", "The zone's boundary is listed only where a wave doubles the cell.", "The dispersion's lines are in the reciprocal axes of the conventional cell, and run from Γ up to the wave that doubles the primitive cell. A point with * is interpolated, which is least sure for the lowest branches, and can make a real mode imaginary. At ζ = 0 the longitudinal modes have their shift for that direction.", "A negative frequency is an imaginary one.", "Wavevectors q are in the reciprocal axes of the conventional cell."], "caution": "Some of these results are doubtful; see the notes after them.", "structure": {"cell": {"a": 7.423, "b": 7.205, "c": 11.153, "beta": 99.62}, "sites": [["Sr", "2e", 0.0025, 0.25, 0.0119], ["Sr", "2e", 0.4143, 0.25, 0.6546], ["Sr", "2e", 0.9087, 0.25, 0.6413], ["Si", "2e", 0.3217, 0.25, 0.3054], ["Si", "2e", 0.8312, 0.25, 0.3061], ["Si", "4f", 0.4765, 0.5773, 0.9067], ["P", "2e", 0.1083, 0.25, 0.428], ["P", "2e", 0.6049, 0.25, 0.4237], ["P", "4f", 0.1957, 0.0011, 0.8151], ["P", "4f", 0.2879, 0.5009, 0.1842]], "relaxed_in": "r²SCAN", "starting_structure": "a guess, made by putting other elements into another crystal's structure, and relaxing or resizing it with learned potentials"}, "values": {"has_imaginary_modes": true, "most_imaginary_frequency_cm-1": -75, "most_imaginary_at": "Γ", "highest_frequency_cm-1": 517, "optical_frequencies_at_gamma_cm-1": [-75, -28, -24, 31, 65, 71, 73, 78, 85, 86, 88, 90, 96, 96, 104, 108, 118, 121, 123, 126, 140, 141, 142, 143, 145, 158, 159, 162, 168, 175, 175, 181, 187, 194, 202, 203, 206, 211, 216, 239, 240, 241, 245, 246, 252, 254, 291, 304, 311, 352, 354, 363, 365, 381, 407, 408, 412, 416, 418, 434, 435, 441, 441, 442, 447, 451, 466, 484, 486, 490, 492, 498, 499, 504, 514], "highest_longitudinal_frequency_at_gamma_cm-1": 517, "frequencies_at_zone_boundary_cm-1": {"q = (0, 0, 1/2)": [-60, -37, -27, -23, 47, 47, 50, 58, 75, 76, 78, 82, 86, 89, 90, 95, 97, 100, 102, 110, 118, 122, 127, 134, 137, 141, 141, 142, 159, 159, 164, 173, 175, 182, 186, 188, 199, 202, 205, 209, 211, 216, 240, 240, 241, 246, 249, 253, 254, 295, 304, 311, 352, 353, 363, 364, 381, 405, 412, 412, 416, 418, 434, 438, 440, 442, 444, 447, 451, 466, 484, 486, 490, 492, 498, 504, 513, 517], "q = (1/2, 0, 1/2)": [-59, -43, -20, 22, 59, 60, 63, 71, 71, 73, 76, 79, 81, 87, 92, 103, 104, 107, 107, 121, 123, 126, 135, 135, 144, 148, 150, 152, 152, 162, 171, 177, 178, 182, 182, 185, 196, 206, 215, 221, 228, 232, 232, 239, 243, 243, 248, 260, 260, 269, 286, 306, 340, 342, 347, 348, 375, 400, 418, 419, 421, 430, 435, 442, 444, 447, 450, 456, 457, 461, 464, 472, 490, 494, 496, 501, 502, 507], "q = (1/2, 0, 0)": [-53, -51, -12, 24, 59, 60, 62, 71, 71, 78, 80, 80, 83, 87, 99, 100, 101, 107, 116, 119, 124, 124, 128, 134, 135, 149, 150, 151, 152, 160, 171, 175, 182, 182, 184, 186, 195, 206, 216, 219, 228, 232, 236, 240, 242, 243, 248, 258, 261, 269, 288, 306, 340, 341, 348, 348, 375, 400, 417, 419, 422, 435, 435, 436, 441, 445, 452, 457, 458, 460, 469, 470, 489, 495, 496, 501, 503, 504], "q = (0, 1/2, 1/2)": [34, 34, 48, 48, 62, 62, 68, 68, 78, 78, 80, 80, 83, 83, 96, 96, 101, 101, 113, 113, 118, 118, 138, 138, 144, 144, 150, 150, 158, 158, 171, 171, 184, 184, 189, 189, 201, 201, 203, 203, 220, 220, 230, 230, 238, 238, 243, 243, 283, 283, 311, 311, 348, 348, 359, 359, 398, 398, 409, 409, 416, 416, 437, 437, 439, 439, 444, 444, 472, 472, 481, 481, 494, 494, 498, 498, 501, 501], "q = (1/2, 1/2, 1/2)": [45, 45, 58, 58, 65, 65, 71, 71, 78, 78, 83, 83, 87, 87, 101, 101, 105, 105, 113, 113, 125, 125, 138, 138, 148, 148, 152, 152, 167, 167, 176, 176, 179, 179, 192, 192, 198, 198, 225, 225, 230, 230, 231, 231, 233, 233, 257, 257, 262, 262, 302, 302, 337, 337, 343, 343, 392, 392, 416, 416, 423, 423, 442, 442, 446, 446, 448, 448, 457, 457, 465, 465, 490, 490, 497, 497, 504, 504], "q = (1/2, 1/2, 0)": [46, 46, 57, 57, 65, 65, 68, 68, 79, 79, 83, 83, 87, 87, 102, 102, 104, 104, 115, 115, 124, 124, 138, 138, 149, 149, 151, 151, 167, 167, 177, 177, 180, 180, 192, 192, 198, 198, 226, 226, 230, 230, 231, 231, 232, 232, 256, 256, 262, 262, 303, 303, 337, 337, 343, 343, 392, 392, 416, 416, 423, 423, 442, 442, 445, 445, 448, 448, 458, 458, 465, 465, 490, 490, 497, 497, 503, 503], "q = (0, 1/2, 0)": [48, 48, 51, 51, 58, 58, 62, 62, 76, 76, 79, 79, 80, 80, 94, 94, 106, 106, 116, 116, 118, 118, 136, 136, 143, 143, 147, 147, 159, 159, 172, 172, 186, 186, 190, 190, 200, 200, 203, 203, 220, 220, 230, 230, 239, 239, 242, 242, 282, 282, 311, 311, 348, 348, 359, 359, 398, 398, 409, 409, 415, 415, 437, 437, 439, 439, 444, 444, 475, 475, 481, 481, 494, 494, 498, 498, 500, 500]}, "dispersion_cm-1": {"(ζ, 0, 0)": {"ζ = 0": [-75, -28, -24, 0, 0, 0, 31, 65, 71, 73, 78, 86, 86, 88, 90, 96, 96, 104, 108, 118, 121, 126, 128, 141, 142, 143, 144, 149, 158, 159, 162, 168, 175, 175, 181, 187, 195, 202, 203, 211, 212, 216, 239, 239, 241, 245, 246, 252, 254, 291, 304, 311, 352, 354, 363, 365, 381, 407, 410, 412, 416, 421, 434, 435, 441, 442, 447, 451, 464, 466, 484, 490, 492, 497, 498, 503, 504, 514], "ζ = 1/4*": [-68, -39, -13, 25, 33, 42, 68, 69, 71, 71, 80, 80, 86, 87, 95, 96, 98, 100, 110, 112, 124, 127, 133, 138, 142, 146, 147, 154, 156, 159, 164, 166, 176, 180, 184, 187, 191, 208, 209, 215, 220, 224, 234, 238, 243, 245, 246, 251, 254, 288, 299, 308, 344, 346, 354, 356, 378, 406, 414, 417, 422, 423, 434, 435, 442, 444, 446, 451, 463, 465, 480, 486, 493, 494, 497, 500, 502, 505], "ζ = 1/2": [-53, -51, -12, 24, 59, 60, 62, 71, 71, 78, 80, 80, 83, 87, 99, 100, 101, 107, 116, 119, 124, 124, 128, 134, 135, 149, 150, 151, 152, 160, 171, 175, 182, 182, 184, 186, 195, 206, 216, 219, 228, 232, 236, 240, 242, 243, 248, 258, 261, 269, 288, 306, 340, 341, 348, 348, 375, 400, 417, 419, 422, 435, 435, 436, 441, 445, 452, 457, 458, 460, 469, 470, 489, 495, 496, 501, 503, 504]}, "(0, ζ, 0)": {"ζ = 0": [-45, -24, -21, 0, 0, 0, 31, 65, 71, 74, 78, 85, 87, 88, 90, 96, 96, 104, 108, 121, 123, 126, 130, 139, 141, 142, 143, 145, 158, 159, 163, 168, 175, 175, 181, 187, 194, 202, 203, 206, 216, 220, 239, 239, 241, 245, 246, 252, 255, 291, 304, 311, 352, 354, 363, 365, 381, 407, 408, 412, 416, 418, 434, 435, 441, 441, 442, 451, 466, 467, 484, 486, 490, 492, 498, 499, 504, 514], "ζ = 1/4*": [-7, 27, 29, 30, 32, 49, 56, 66, 74, 78, 80, 83, 85, 86, 86, 97, 97, 104, 108, 117, 120, 131, 136, 138, 138, 144, 147, 150, 153, 162, 162, 168, 180, 182, 185, 186, 197, 201, 204, 209, 214, 217, 236, 236, 238, 239, 245, 248, 270, 289, 306, 313, 350, 351, 361, 362, 386, 405, 408, 412, 415, 417, 435, 436, 440, 441, 443, 446, 471, 471, 482, 483, 493, 493, 497, 498, 503, 508], "ζ = 1/2": [48, 48, 51, 51, 58, 58, 62, 62, 76, 76, 79, 79, 80, 80, 94, 94, 106, 106, 116, 116, 118, 118, 136, 136, 143, 143, 147, 147, 159, 159, 172, 172, 186, 186, 190, 190, 200, 200, 203, 203, 220, 220, 230, 230, 239, 239, 242, 242, 282, 282, 311, 311, 348, 348, 359, 359, 398, 398, 409, 409, 415, 415, 437, 437, 439, 439, 444, 444, 475, 475, 481, 481, 494, 494, 498, 498, 500, 500]}, "(0, 0, ζ)": {"ζ = 0": [-75, -28, -24, 0, 0, 0, 31, 65, 71, 73, 78, 85, 86, 88, 90, 96, 96, 104, 111, 118, 121, 123, 126, 140, 141, 142, 143, 156, 159, 162, 164, 168, 175, 175, 181, 187, 202, 203, 203, 206, 211, 216, 239, 239, 241, 245, 249, 252, 254, 296, 304, 311, 352, 354, 363, 365, 381, 407, 409, 412, 416, 419, 434, 440, 441, 441, 442, 447, 451, 466, 484, 486, 490, 492, 498, 504, 514, 517], "ζ = 1/4*": [-69, -29, -24, -16, 28, 32, 46, 64, 64, 74, 78, 80, 86, 89, 89, 96, 98, 103, 110, 114, 118, 127, 129, 137, 139, 141, 141, 144, 158, 159, 164, 173, 175, 181, 183, 187, 201, 202, 204, 207, 211, 216, 239, 239, 242, 246, 249, 253, 254, 296, 304, 311, 352, 353, 363, 365, 381, 406, 410, 412, 417, 419, 434, 439, 440, 442, 443, 447, 451, 466, 484, 486, 490, 492, 498, 504, 513, 517], "ζ = 1/2": [-60, -37, -27, -23, 47, 47, 50, 58, 75, 76, 78, 82, 86, 89, 90, 95, 97, 100, 102, 110, 118, 122, 127, 134, 137, 141, 141, 142, 159, 159, 164, 173, 175, 182, 186, 188, 199, 202, 205, 209, 211, 216, 240, 240, 241, 246, 249, 253, 254, 295, 304, 311, 352, 353, 363, 364, 381, 405, 412, 412, 416, 418, 434, 438, 440, 442, 444, 447, 451, 466, 484, 486, 490, 492, 498, 504, 513, 517]}}, "density_of_states": {"bin_width_cm-1": 40, "percent_of_modes": [2, 10, 12, 12, 10, 11, 5, 3, 5, 2, 9, 9, 9], "percent_imaginary": 1.7}, "mean_frequency_cm-1": null, "zero_point_energy_meV_per_atom": null, "vibrational_entropy_J_per_K_mol_atoms": null, "isochoric_heat_capacity_J_per_K_mol_atoms": null}, "ground_state": {"method": "r²SCAN", "program": "our DFT code", "energy_above_hull_meV_per_atom": 3, "magnetic_order": "none"}, "notes_on_the_results": {"notes": ["There are imaginary modes at 4 of the 8 wavevectors that were calculated. The lowest calculated mode is 75i cm⁻¹ at Γ. It has 70% of its kinetic energy on P and 23% on Sr, and moves the atoms mostly along b. P moves furthest. So the crystal would distort at 0 K, unless zero-point motion prevents it. Heat can make such a structure stable, which harmonic phonons can't show.", "The sums over the modes don't count as values, since they need every mode to be real. With every imaginary mode, which is 1.7% of all, taken as a real one of the same size, the sums over the zone give a mean frequency of 247 cm⁻¹, a zero-point energy of 45.9 meV per atom, and at 298 K an entropy of 28.5 and a heat capacity of 21.6 J/(K·mol of atoms). The lowest gap in the spectrum runs from 313 to 337 cm⁻¹.", "The remaining notes are on the crystal's structure and ground state.", "At its size, the gap in r²SCAN is typically 20 to 40% too narrow, by our tests, and can be under half the real one."]}, "run_times": {"this_property": ["Our DFT code, r²SCAN single point, 196 runs: from 16 s (26 atoms, 96 k-points) to 85 s (52 atoms, 48 k-points) on 16 vCPUs (AMD EPYC), summing to 2.9 h.", "Our DFT code, r²SCAN DFPT permittivity and Born charges with their ground state (26 atoms, 48 k-points, 144-point k-mesh for the density and further k-points of its own for the field's response): 3.7 min on 16 vCPUs (AMD EPYC).", "phonopy, phonon spectrum and thermal properties from given force constants (26 atoms): 15 s on 4 vCPUs (Intel Xeon).", "phonopy, phonon density of states from given force constants (26 atoms): 2 s on 4 vCPUs (Intel Xeon).", "phonopy, phonon dispersion from given force constants (26 atoms): 2 s on 4 vCPUs (Intel Xeon).", "Together these used 47 vCPU-hours."]}}